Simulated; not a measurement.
{"series": "Thermal ALD on Ir(111) with AlH3(N(CH3)3)", "what_changes": "the metal's precursor", "about": "These values are gathered from the members' own records, and the series may have further members that aren't given here. A pair of members is compared in the methods that have both. The methods disagree on it if two put it in opposite orders, each by more than any stated margin, and it's otherwise too close to tell if one is within that margin. Signs are counted likewise. A percentage is null where the mean size is within the margin. Agreement between methods doesn't show that they're right.", "quantities": [{"quantity": "the lowest temperature at which the precursor by itself goes on depositing its metal, or a carbide, nitride, oxide or phosphide of it, in K", "methods_and_checks": ["Our own mean-field simulations of thermal ALD on one face of the film, every 25 °C from 50 to 650 °C, with rate constants from plane-wave DFT: rev-vdW-DF2's structures and vibrations, and each functional's single points. Doses are 10 Pa of the precursor for 2 s and 100 Pa of each co-reactant for 10 s. optB88-vdW is close kin to rev-vdW-DF2, and RPBE has no dispersion, which can give a molecule a false barrier to landing. The model has only the film's own surface and buries free carbon only where a quantity says so, so it can miss the decomposition that ends a real window. It assumes that by-products never return, so that an uphill cycle can run, that a dose of Si or B limits itself, and that just one layer of a compound film can react in a cycle, and mixes freely. It also assumes that H and a co-reactant's own species don't crowd the precursor's, though in DFT's layers they do. Many windows rest on that, so a note gives rev-vdW-DF2's value with shared crowding where it differs. Each cycle has its own list of steps, whose choice can change a carbon-bearing precursor's growth hundreds of times, and decide whether there is any. A full layer can jam, since a step's products need their whole size in it, which can give a false lack of growth. Growth can be very sensitive to those sizes: making one residue 7% smaller cut one cycle's a hundredfold, and giving fragments that differ only in H their own sizes, in place of one, moved some onsets by over 200 K, in several functionals alike. Growth counts as the film's where it's near its composition, the precursor doesn't go on depositing with its residues, and no one foreign solid stays favoured, with over one atom a nm² of its foreign elements on the face, through all the doses (in unlimited growth, the precursor's) of the last cycle, or of most of the last ones where they swing. One usually is after some dose, so a real film may be impure. Growth doesn't count as self-limited where a longer dose of the precursor, or of a co-reactant with Al or Zn, was found to raise the deposit steeply, to several layers. All four functionals put every checked deposition from a halide, a carbonyl or RuO4 too far uphill, by about half of its enthalpy's mean size, so a lack of growth, or etching, may be false even where they agree. This model missed our pass mark against published processes (70% of each outcome right, and temperatures within 50 K, better than guessing their median and 75% in order). So did an earlier version, whose cases guided its changes. It ran at its own doses, on flat faces, and is fitted to no case, but wasn't built blind to any. Growth counted, self-limited or not, at any temperature that the paper tried, unless one foreign solid stayed favoured. The figures are rev-vdW-DF2's. Its new cases are too few for a pass. Of 6 processes that grew the metal, it grew it in 3, but all of those are just old cases with one more dose. In 6 that grew an oxide or a nitride, it grew no metal, but nothing else either. For 7 precursors, its temperatures of decomposition were a mean 219 K from the published ones (42% of the absolute temperature; +162 K with its sign), or 120 K (23%; +40 K) if their carbon can become graphite, against 85 K for guessing their median. Many of the published ones are only upper bounds, and one is disputed. On the old cases, which are no test of the changes, it grew the metal in 19 of the 24 that did (RPBE in 4, and rev-vdW-DF2 in 2 if every adsorbate crowds every other), and wrongly in 3 of the 11 that didn't. It was off by 78 K (16%; +58 K) in 18 lowest reported temperatures of growth, against 47 K for guessing, and by 267 K (50%; +255 K) in 8 of decomposition, or 126 K (24%; +37 K) with graphite, against 86 K. Temperatures outside 50 to 650 °C count as those ends, and without graphite 9 of the 15 precursors didn't decompose below 650 °C. Most of the processes that grew the metal burn the ligands of Ru, Rh or Ir, and none confirms the model's growth from a chloride, or of a silicide or an aluminide. The model also missed our pass mark on published processes for Co, Cu, Ni, Pt, W and four nitrides, with no silicide or aluminide among them. They were listed beforehand, but the model was then changed after runs on closely related cycles, and a few weren't calculated. In rev-vdW-DF2 it grew the metal in 13 of 15 that did (7 if every adsorbate crowds every other, and 4 in RPBE), though two of those were only a Cu precursor's own decomposition. The count stayed at 13 until more of nitrogen's steps were added, which made it 14, but that came after these results had been seen, so the gain is no test. It grew the metal in just 2 of 12 more that had been set aside as poorer tests. It grew a conducting nitride in 2 of 10 that did, and only from 450 °C. Of 28 that gave an oxide, another nitride or nothing, it wrongly grew the conductor in 11 (4 with that crowding), and nothing in 14. With O₂ or O₃ as the only co-reactant, all 12 processes of Co, Cu, Ni and W really gave oxides, but it gave the metal in 7. It was off by a mean 122 K (23% of the absolute temperature; +89 K with its sign) in 11 lowest reported temperatures of growth, most of all on the nitrides, against 79 K for guessing their median. In 11 temperatures of decomposition, many only bounds and none on Cu or Ni, it was off by 264 K (51%; +264 K), or 135 K (26%; +84 K) with graphite, against 66 K. Those figures count as 650 °C the 2 that didn't grow below that, and the 7 that didn't decompose (1 with graphite)."], "members": [{"member": "Ir(C2H4)2(acac)", "note": "No temperature can be given in RPBE. The precursor's carbon has no sink in the model's main runs, so any that stays shuts the face, and limits the growth by assumption. A lack of deposition by the precursor alone, or a window's upper end, is therefore no sign that it's stable. In the other limit, if its carbon can also become graphite with no barrier, which may be too easy, the precursor alone first goes on depositing at 150 °C in rev-vdW-DF2. Only bare C atoms and chains become graphite, so any other fragments can jam the face, and delay that by over 100 K.", "rev-vdW-DF2": 623.0, "r²SCAN+rVV10": 648.0, "optB88-vdW": 598.0}, {"member": "Ir(Me-amd)(CO)2", "note": "With shared crowding, 398 K. The precursor's carbon has no sink in the model's main runs, so any that stays shuts the face, and limits the growth by assumption. A lack of deposition by the precursor alone, or a window's upper end, is therefore no sign that it's stable. In the other limit, if its carbon can also become graphite with no barrier, which may be too easy, the precursor alone first goes on depositing at 175 °C in rev-vdW-DF2. Only bare C atoms and chains become graphite, so any other fragments can jam the face, and delay that by over 100 K.", "rev-vdW-DF2": 523.0, "r²SCAN+rVV10": 548.0, "optB88-vdW": 448.0, "RPBE": 473.0}, {"member": "Ir(acac)(CO)2", "note": "No temperature can be given in RPBE. The precursor's carbon has no sink in the model's main runs, so any that stays shuts the face, and limits the growth by assumption. A lack of deposition by the precursor alone, or a window's upper end, is therefore no sign that it's stable. In the other limit, if its carbon can also become graphite with no barrier, which may be too easy, the precursor alone first goes on depositing at 175 °C in rev-vdW-DF2. Only bare C atoms and chains become graphite, so any other fragments can jam the face, and delay that by over 100 K.", "rev-vdW-DF2": 573.0, "r²SCAN+rVV10": 598.0, "optB88-vdW": 573.0}, {"member": "Ir(acac)3", "note": "No temperature can be given in rev-vdW-DF2, r²SCAN+rVV10, optB88-vdW and RPBE. The precursor's carbon has no sink in the model's main runs, so any that stays shuts the face, and limits the growth by assumption. A lack of deposition by the precursor alone, or a window's upper end, is therefore no sign that it's stable. In the other limit, if its carbon can also become graphite with no barrier, which may be too easy, the precursor alone first goes on depositing at 225 °C in rev-vdW-DF2. Only bare C atoms and chains become graphite, so any other fragments can jam the face, and delay that by over 100 K."}, {"member": "Ir(hfac)(CO)2", "note": "No temperature can be given in rev-vdW-DF2, r²SCAN+rVV10, optB88-vdW and RPBE. The precursor's carbon has no sink in the model's main runs, so any that stays shuts the face, and limits the growth by assumption. A lack of deposition by the precursor alone, or a window's upper end, is therefore no sign that it's stable. In the other limit, if its carbon can also become graphite with no barrier, which may be too easy, the precursor alone still stops up to 650 °C in rev-vdW-DF2. Other residues, or fragments that don't reach bare C, can still shut the face, so that is no sign of stability either."}, {"member": "IrCl(CO)3", "note": "The precursor's carbon has no sink in the model's main runs, so any that stays shuts the face, and limits the growth by assumption. A lack of deposition by the precursor alone, or a window's upper end, is therefore no sign that it's stable. In the other limit, if its carbon can also become graphite with no barrier, which may be too easy, the precursor alone first goes on depositing at 200 °C in rev-vdW-DF2. Only bare C atoms and chains become graphite, so any other fragments can jam the face, and delay that by over 100 K. IrCl3 (which is assumed to be as volatile as IrI3) leaves as fast as its vapour pressure in the model allows at 525 to 600 °C in rev-vdW-DF2; 575 to 650 °C in r²SCAN+rVV10; 550 to 650 °C in optB88-vdW. That rate is an upper bound, and the pressure can be several powers of ten off, so any etching, onset or end of growth there is unsure.", "rev-vdW-DF2": 473.0, "r²SCAN+rVV10": 523.0, "optB88-vdW": 498.0, "RPBE": 498.0}, {"member": "IrCl3", "note": "In rev-vdW-DF2, if it is as volatile as IrI3, IrCl3's dose is over 10,000 times its vapour pressure at 50 to 600 °C, so it would probably just condense there. The model doesn't let it, so any growth there may be false.", "rev-vdW-DF2": 498.0, "r²SCAN+rVV10": 548.0, "optB88-vdW": 498.0, "RPBE": 498.0}, {"member": "IrF6", "note": "None up to 923 K in rev-vdW-DF2, r²SCAN+rVV10, optB88-vdW and RPBE."}], "agreement": {"all methods but RPBE": {"on_each_member's_sign": {"agree": 5, "disagree": 0}, "on_each_pair's_order": {"agree": 6, "disagree": 1, "too_close_to_tell": 3}}, "all methods": {"on_each_member's_sign": {"agree": 5, "disagree": 0}, "on_each_pair's_order": {"agree": 6, "disagree": 1, "too_close_to_tell": 3}}, "r²SCAN+rVV10 against rev-vdW-DF2": {"on_each_member's_sign": {"agree": 5, "disagree": 0}, "on_each_pair's_order": {"agree": 7, "disagree": 0, "too_close_to_tell": 3}, "mean_difference": 35.0, "mean_absolute_difference_as_percent_of_the_mean_size": 6.5, "mean_absolute_difference_in_changes_between_members_as_percent_of_their_mean_size": 20.0}, "optB88-vdW against rev-vdW-DF2": {"on_each_member's_sign": {"agree": 5, "disagree": 0}, "on_each_pair's_order": {"agree": 6, "disagree": 1, "too_close_to_tell": 3}, "mean_difference": -15.0, "mean_absolute_difference_as_percent_of_the_mean_size": 4.6, "mean_absolute_difference_in_changes_between_members_as_percent_of_their_mean_size": 60.0}, "RPBE against rev-vdW-DF2": {"on_each_member's_sign": {"agree": 3, "disagree": 0}, "on_each_pair's_order": {"agree": 0, "disagree": 0, "too_close_to_tell": 3}, "mean_difference": -8.33, "mean_absolute_difference_as_percent_of_the_mean_size": 5.0, "mean_absolute_difference_in_changes_between_members_as_percent_of_their_mean_size": 150.0}}}, {"quantity": "the lowest temperature at which one dose of the precursor by itself leaves a C atom a nm² in broken ligands, in K", "methods_and_checks": ["Our own mean-field simulations of thermal ALD on one face of the film, every 25 °C from 50 to 650 °C, with rate constants from plane-wave DFT: rev-vdW-DF2's structures and vibrations, and each functional's single points. Doses are 10 Pa of the precursor for 2 s and 100 Pa of each co-reactant for 10 s. optB88-vdW is close kin to rev-vdW-DF2, and RPBE has no dispersion, which can give a molecule a false barrier to landing. The model has only the film's own surface and buries free carbon only where a quantity says so, so it can miss the decomposition that ends a real window. It assumes that by-products never return, so that an uphill cycle can run, that a dose of Si or B limits itself, and that just one layer of a compound film can react in a cycle, and mixes freely. It also assumes that H and a co-reactant's own species don't crowd the precursor's, though in DFT's layers they do. Many windows rest on that, so a note gives rev-vdW-DF2's value with shared crowding where it differs. Each cycle has its own list of steps, whose choice can change a carbon-bearing precursor's growth hundreds of times, and decide whether there is any. A full layer can jam, since a step's products need their whole size in it, which can give a false lack of growth. Growth can be very sensitive to those sizes: making one residue 7% smaller cut one cycle's a hundredfold, and giving fragments that differ only in H their own sizes, in place of one, moved some onsets by over 200 K, in several functionals alike. Growth counts as the film's where it's near its composition, the precursor doesn't go on depositing with its residues, and no one foreign solid stays favoured, with over one atom a nm² of its foreign elements on the face, through all the doses (in unlimited growth, the precursor's) of the last cycle, or of most of the last ones where they swing. One usually is after some dose, so a real film may be impure. Growth doesn't count as self-limited where a longer dose of the precursor, or of a co-reactant with Al or Zn, was found to raise the deposit steeply, to several layers. All four functionals put every checked deposition from a halide, a carbonyl or RuO4 too far uphill, by about half of its enthalpy's mean size, so a lack of growth, or etching, may be false even where they agree. This model missed our pass mark against published processes (70% of each outcome right, and temperatures within 50 K, better than guessing their median and 75% in order). So did an earlier version, whose cases guided its changes. It ran at its own doses, on flat faces, and is fitted to no case, but wasn't built blind to any. Growth counted, self-limited or not, at any temperature that the paper tried, unless one foreign solid stayed favoured. The figures are rev-vdW-DF2's. Its new cases are too few for a pass. Of 6 processes that grew the metal, it grew it in 3, but all of those are just old cases with one more dose. In 6 that grew an oxide or a nitride, it grew no metal, but nothing else either. For 7 precursors, its temperatures of decomposition were a mean 219 K from the published ones (42% of the absolute temperature; +162 K with its sign), or 120 K (23%; +40 K) if their carbon can become graphite, against 85 K for guessing their median. Many of the published ones are only upper bounds, and one is disputed. On the old cases, which are no test of the changes, it grew the metal in 19 of the 24 that did (RPBE in 4, and rev-vdW-DF2 in 2 if every adsorbate crowds every other), and wrongly in 3 of the 11 that didn't. It was off by 78 K (16%; +58 K) in 18 lowest reported temperatures of growth, against 47 K for guessing, and by 267 K (50%; +255 K) in 8 of decomposition, or 126 K (24%; +37 K) with graphite, against 86 K. Temperatures outside 50 to 650 °C count as those ends, and without graphite 9 of the 15 precursors didn't decompose below 650 °C. Most of the processes that grew the metal burn the ligands of Ru, Rh or Ir, and none confirms the model's growth from a chloride, or of a silicide or an aluminide. The model also missed our pass mark on published processes for Co, Cu, Ni, Pt, W and four nitrides, with no silicide or aluminide among them. They were listed beforehand, but the model was then changed after runs on closely related cycles, and a few weren't calculated. In rev-vdW-DF2 it grew the metal in 13 of 15 that did (7 if every adsorbate crowds every other, and 4 in RPBE), though two of those were only a Cu precursor's own decomposition. The count stayed at 13 until more of nitrogen's steps were added, which made it 14, but that came after these results had been seen, so the gain is no test. It grew the metal in just 2 of 12 more that had been set aside as poorer tests. It grew a conducting nitride in 2 of 10 that did, and only from 450 °C. Of 28 that gave an oxide, another nitride or nothing, it wrongly grew the conductor in 11 (4 with that crowding), and nothing in 14. With O₂ or O₃ as the only co-reactant, all 12 processes of Co, Cu, Ni and W really gave oxides, but it gave the metal in 7. It was off by a mean 122 K (23% of the absolute temperature; +89 K with its sign) in 11 lowest reported temperatures of growth, most of all on the nitrides, against 79 K for guessing their median. In 11 temperatures of decomposition, many only bounds and none on Cu or Ni, it was off by 264 K (51%; +264 K), or 135 K (26%; +84 K) with graphite, against 66 K. Those figures count as 650 °C the 2 that didn't grow below that, and the 7 that didn't decompose (1 with graphite)."], "members": [{"member": "Ir(C2H4)2(acac)", "note": "None up to 923 K in RPBE. Perhaps lower in rev-vdW-DF2, r²SCAN+rVV10 and optB88-vdW. The precursor's carbon has no sink in the model's main runs, so any that stays shuts the face, and limits the growth by assumption. A lack of deposition by the precursor alone, or a window's upper end, is therefore no sign that it's stable. In the other limit, if its carbon can also become graphite with no barrier, which may be too easy, the precursor alone first goes on depositing at 150 °C in rev-vdW-DF2. Only bare C atoms and chains become graphite, so any other fragments can jam the face, and delay that by over 100 K.", "rev-vdW-DF2": 323.0, "r²SCAN+rVV10": 323.0, "optB88-vdW": 323.0}, {"member": "Ir(Me-amd)(CO)2", "note": "Perhaps lower in rev-vdW-DF2, r²SCAN+rVV10 and optB88-vdW. The precursor's carbon has no sink in the model's main runs, so any that stays shuts the face, and limits the growth by assumption. A lack of deposition by the precursor alone, or a window's upper end, is therefore no sign that it's stable. In the other limit, if its carbon can also become graphite with no barrier, which may be too easy, the precursor alone first goes on depositing at 175 °C in rev-vdW-DF2. Only bare C atoms and chains become graphite, so any other fragments can jam the face, and delay that by over 100 K.", "rev-vdW-DF2": 323.0, "r²SCAN+rVV10": 323.0, "optB88-vdW": 323.0, "RPBE": 448.0}, {"member": "Ir(acac)(CO)2", "note": "None up to 923 K in RPBE. Perhaps lower in rev-vdW-DF2, r²SCAN+rVV10 and optB88-vdW. The precursor's carbon has no sink in the model's main runs, so any that stays shuts the face, and limits the growth by assumption. A lack of deposition by the precursor alone, or a window's upper end, is therefore no sign that it's stable. In the other limit, if its carbon can also become graphite with no barrier, which may be too easy, the precursor alone first goes on depositing at 175 °C in rev-vdW-DF2. Only bare C atoms and chains become graphite, so any other fragments can jam the face, and delay that by over 100 K.", "rev-vdW-DF2": 323.0, "r²SCAN+rVV10": 323.0, "optB88-vdW": 323.0}, {"member": "Ir(acac)3", "note": "None up to 923 K in RPBE. Perhaps lower in rev-vdW-DF2, r²SCAN+rVV10 and optB88-vdW. The precursor's carbon has no sink in the model's main runs, so any that stays shuts the face, and limits the growth by assumption. A lack of deposition by the precursor alone, or a window's upper end, is therefore no sign that it's stable. In the other limit, if its carbon can also become graphite with no barrier, which may be too easy, the precursor alone first goes on depositing at 225 °C in rev-vdW-DF2. Only bare C atoms and chains become graphite, so any other fragments can jam the face, and delay that by over 100 K.", "rev-vdW-DF2": 323.0, "r²SCAN+rVV10": 323.0, "optB88-vdW": 323.0}, {"member": "Ir(hfac)(CO)2", "note": "None up to 923 K in RPBE. Perhaps lower in rev-vdW-DF2, r²SCAN+rVV10 and optB88-vdW. The precursor's carbon has no sink in the model's main runs, so any that stays shuts the face, and limits the growth by assumption. A lack of deposition by the precursor alone, or a window's upper end, is therefore no sign that it's stable. In the other limit, if its carbon can also become graphite with no barrier, which may be too easy, the precursor alone still stops up to 650 °C in rev-vdW-DF2. Other residues, or fragments that don't reach bare C, can still shut the face, so that is no sign of stability either.", "rev-vdW-DF2": 323.0, "r²SCAN+rVV10": 323.0, "optB88-vdW": 323.0}, {"member": "IrCl(CO)3", "note": "None up to 923 K in rev-vdW-DF2, r²SCAN+rVV10, optB88-vdW and RPBE. The precursor's carbon has no sink in the model's main runs, so any that stays shuts the face, and limits the growth by assumption. A lack of deposition by the precursor alone, or a window's upper end, is therefore no sign that it's stable. In the other limit, if its carbon can also become graphite with no barrier, which may be too easy, the precursor alone first goes on depositing at 200 °C in rev-vdW-DF2. Only bare C atoms and chains become graphite, so any other fragments can jam the face, and delay that by over 100 K. IrCl3 (which is assumed to be as volatile as IrI3) leaves as fast as its vapour pressure in the model allows at 525 to 600 °C in rev-vdW-DF2; 575 to 650 °C in r²SCAN+rVV10; 550 to 650 °C in optB88-vdW. That rate is an upper bound, and the pressure can be several powers of ten off, so any etching, onset or end of growth there is unsure."}], "agreement": {"all methods but RPBE": {"on_each_member's_sign": {"agree": 5, "disagree": 0}, "on_each_pair's_order": {"agree": 0, "disagree": 0, "too_close_to_tell": 10}}, "all methods": {"on_each_member's_sign": {"agree": 5, "disagree": 0}, "on_each_pair's_order": {"agree": 0, "disagree": 0, "too_close_to_tell": 10}}, "r²SCAN+rVV10 against rev-vdW-DF2": {"on_each_member's_sign": {"agree": 5, "disagree": 0}, "on_each_pair's_order": {"agree": 0, "disagree": 0, "too_close_to_tell": 10}, "mean_difference": 0.0, "mean_absolute_difference_as_percent_of_the_mean_size": 0.0, "mean_absolute_difference_in_changes_between_members_as_percent_of_their_mean_size": null}, "optB88-vdW against rev-vdW-DF2": {"on_each_member's_sign": {"agree": 5, "disagree": 0}, "on_each_pair's_order": {"agree": 0, "disagree": 0, "too_close_to_tell": 10}, "mean_difference": 0.0, "mean_absolute_difference_as_percent_of_the_mean_size": 0.0, "mean_absolute_difference_in_changes_between_members_as_percent_of_their_mean_size": null}}}, {"quantity": "the lowest temperature at which the precursor by itself goes on depositing if its carbon can also become graphite with no barrier, in K", "methods_and_checks": ["Our own mean-field simulations of thermal ALD on one face of the film, every 25 °C from 50 to 650 °C, with rate constants from plane-wave DFT: rev-vdW-DF2's structures and vibrations, and each functional's single points. Doses are 10 Pa of the precursor for 2 s and 100 Pa of each co-reactant for 10 s. optB88-vdW is close kin to rev-vdW-DF2, and RPBE has no dispersion, which can give a molecule a false barrier to landing. The model has only the film's own surface and buries free carbon only where a quantity says so, so it can miss the decomposition that ends a real window. It assumes that by-products never return, so that an uphill cycle can run, that a dose of Si or B limits itself, and that just one layer of a compound film can react in a cycle, and mixes freely. It also assumes that H and a co-reactant's own species don't crowd the precursor's, though in DFT's layers they do. Many windows rest on that, so a note gives rev-vdW-DF2's value with shared crowding where it differs. Each cycle has its own list of steps, whose choice can change a carbon-bearing precursor's growth hundreds of times, and decide whether there is any. A full layer can jam, since a step's products need their whole size in it, which can give a false lack of growth. Growth can be very sensitive to those sizes: making one residue 7% smaller cut one cycle's a hundredfold, and giving fragments that differ only in H their own sizes, in place of one, moved some onsets by over 200 K, in several functionals alike. Growth counts as the film's where it's near its composition, the precursor doesn't go on depositing with its residues, and no one foreign solid stays favoured, with over one atom a nm² of its foreign elements on the face, through all the doses (in unlimited growth, the precursor's) of the last cycle, or of most of the last ones where they swing. One usually is after some dose, so a real film may be impure. Growth doesn't count as self-limited where a longer dose of the precursor, or of a co-reactant with Al or Zn, was found to raise the deposit steeply, to several layers. All four functionals put every checked deposition from a halide, a carbonyl or RuO4 too far uphill, by about half of its enthalpy's mean size, so a lack of growth, or etching, may be false even where they agree. This model missed our pass mark against published processes (70% of each outcome right, and temperatures within 50 K, better than guessing their median and 75% in order). So did an earlier version, whose cases guided its changes. It ran at its own doses, on flat faces, and is fitted to no case, but wasn't built blind to any. Growth counted, self-limited or not, at any temperature that the paper tried, unless one foreign solid stayed favoured. The figures are rev-vdW-DF2's. Its new cases are too few for a pass. Of 6 processes that grew the metal, it grew it in 3, but all of those are just old cases with one more dose. In 6 that grew an oxide or a nitride, it grew no metal, but nothing else either. For 7 precursors, its temperatures of decomposition were a mean 219 K from the published ones (42% of the absolute temperature; +162 K with its sign), or 120 K (23%; +40 K) if their carbon can become graphite, against 85 K for guessing their median. Many of the published ones are only upper bounds, and one is disputed. On the old cases, which are no test of the changes, it grew the metal in 19 of the 24 that did (RPBE in 4, and rev-vdW-DF2 in 2 if every adsorbate crowds every other), and wrongly in 3 of the 11 that didn't. It was off by 78 K (16%; +58 K) in 18 lowest reported temperatures of growth, against 47 K for guessing, and by 267 K (50%; +255 K) in 8 of decomposition, or 126 K (24%; +37 K) with graphite, against 86 K. Temperatures outside 50 to 650 °C count as those ends, and without graphite 9 of the 15 precursors didn't decompose below 650 °C. Most of the processes that grew the metal burn the ligands of Ru, Rh or Ir, and none confirms the model's growth from a chloride, or of a silicide or an aluminide. The model also missed our pass mark on published processes for Co, Cu, Ni, Pt, W and four nitrides, with no silicide or aluminide among them. They were listed beforehand, but the model was then changed after runs on closely related cycles, and a few weren't calculated. In rev-vdW-DF2 it grew the metal in 13 of 15 that did (7 if every adsorbate crowds every other, and 4 in RPBE), though two of those were only a Cu precursor's own decomposition. The count stayed at 13 until more of nitrogen's steps were added, which made it 14, but that came after these results had been seen, so the gain is no test. It grew the metal in just 2 of 12 more that had been set aside as poorer tests. It grew a conducting nitride in 2 of 10 that did, and only from 450 °C. Of 28 that gave an oxide, another nitride or nothing, it wrongly grew the conductor in 11 (4 with that crowding), and nothing in 14. With O₂ or O₃ as the only co-reactant, all 12 processes of Co, Cu, Ni and W really gave oxides, but it gave the metal in 7. It was off by a mean 122 K (23% of the absolute temperature; +89 K with its sign) in 11 lowest reported temperatures of growth, most of all on the nitrides, against 79 K for guessing their median. In 11 temperatures of decomposition, many only bounds and none on Cu or Ni, it was off by 264 K (51%; +264 K), or 135 K (26%; +84 K) with graphite, against 66 K. Those figures count as 650 °C the 2 that didn't grow below that, and the 7 that didn't decompose (1 with graphite)."], "members": [{"member": "Ir(C2H4)2(acac)", "note": "No temperature can be given in RPBE. With shared crowding, 448 K. The precursor's carbon has no sink in the model's main runs, so any that stays shuts the face, and limits the growth by assumption. A lack of deposition by the precursor alone, or a window's upper end, is therefore no sign that it's stable. In the other limit, if its carbon can also become graphite with no barrier, which may be too easy, the precursor alone first goes on depositing at 150 °C in rev-vdW-DF2. Only bare C atoms and chains become graphite, so any other fragments can jam the face, and delay that by over 100 K.", "rev-vdW-DF2": 423.0, "r²SCAN+rVV10": 473.0, "optB88-vdW": 423.0}, {"member": "Ir(Me-amd)(CO)2", "note": "With shared crowding, 398 K. The precursor's carbon has no sink in the model's main runs, so any that stays shuts the face, and limits the growth by assumption. A lack of deposition by the precursor alone, or a window's upper end, is therefore no sign that it's stable. In the other limit, if its carbon can also become graphite with no barrier, which may be too easy, the precursor alone first goes on depositing at 175 °C in rev-vdW-DF2. Only bare C atoms and chains become graphite, so any other fragments can jam the face, and delay that by over 100 K.", "rev-vdW-DF2": 448.0, "r²SCAN+rVV10": 498.0, "optB88-vdW": 448.0, "RPBE": 473.0}, {"member": "Ir(acac)(CO)2", "note": "The precursor's carbon has no sink in the model's main runs, so any that stays shuts the face, and limits the growth by assumption. A lack of deposition by the precursor alone, or a window's upper end, is therefore no sign that it's stable. In the other limit, if its carbon can also become graphite with no barrier, which may be too easy, the precursor alone first goes on depositing at 175 °C in rev-vdW-DF2. Only bare C atoms and chains become graphite, so any other fragments can jam the face, and delay that by over 100 K.", "rev-vdW-DF2": 448.0, "r²SCAN+rVV10": 473.0, "optB88-vdW": 448.0, "RPBE": 523.0}, {"member": "Ir(acac)3", "note": "No temperature can be given in RPBE. The precursor's carbon has no sink in the model's main runs, so any that stays shuts the face, and limits the growth by assumption. A lack of deposition by the precursor alone, or a window's upper end, is therefore no sign that it's stable. In the other limit, if its carbon can also become graphite with no barrier, which may be too easy, the precursor alone first goes on depositing at 225 °C in rev-vdW-DF2. Only bare C atoms and chains become graphite, so any other fragments can jam the face, and delay that by over 100 K.", "rev-vdW-DF2": 498.0, "r²SCAN+rVV10": 548.0, "optB88-vdW": 498.0}, {"member": "Ir(hfac)(CO)2", "note": "No temperature can be given in rev-vdW-DF2, r²SCAN+rVV10, optB88-vdW and RPBE. The precursor's carbon has no sink in the model's main runs, so any that stays shuts the face, and limits the growth by assumption. A lack of deposition by the precursor alone, or a window's upper end, is therefore no sign that it's stable. In the other limit, if its carbon can also become graphite with no barrier, which may be too easy, the precursor alone still stops up to 650 °C in rev-vdW-DF2. Other residues, or fragments that don't reach bare C, can still shut the face, so that is no sign of stability either."}, {"member": "IrCl(CO)3", "note": "The precursor's carbon has no sink in the model's main runs, so any that stays shuts the face, and limits the growth by assumption. A lack of deposition by the precursor alone, or a window's upper end, is therefore no sign that it's stable. In the other limit, if its carbon can also become graphite with no barrier, which may be too easy, the precursor alone first goes on depositing at 200 °C in rev-vdW-DF2. Only bare C atoms and chains become graphite, so any other fragments can jam the face, and delay that by over 100 K. IrCl3 (which is assumed to be as volatile as IrI3) leaves as fast as its vapour pressure in the model allows at 525 to 600 °C in rev-vdW-DF2; 575 to 650 °C in r²SCAN+rVV10; 550 to 650 °C in optB88-vdW. That rate is an upper bound, and the pressure can be several powers of ten off, so any etching, onset or end of growth there is unsure.", "rev-vdW-DF2": 473.0, "r²SCAN+rVV10": 523.0, "optB88-vdW": 498.0, "RPBE": 498.0}], "agreement": {"all methods but RPBE": {"on_each_member's_sign": {"agree": 5, "disagree": 0}, "on_each_pair's_order": {"agree": 4, "disagree": 0, "too_close_to_tell": 6}}, "all methods": {"on_each_member's_sign": {"agree": 5, "disagree": 0}, "on_each_pair's_order": {"agree": 4, "disagree": 0, "too_close_to_tell": 6}}, "r²SCAN+rVV10 against rev-vdW-DF2": {"on_each_member's_sign": {"agree": 5, "disagree": 0}, "on_each_pair's_order": {"agree": 4, "disagree": 0, "too_close_to_tell": 6}, "mean_difference": 45.0, "mean_absolute_difference_as_percent_of_the_mean_size": 9.8, "mean_absolute_difference_in_changes_between_members_as_percent_of_their_mean_size": 28.6}, "optB88-vdW against rev-vdW-DF2": {"on_each_member's_sign": {"agree": 5, "disagree": 0}, "on_each_pair's_order": {"agree": 4, "disagree": 0, "too_close_to_tell": 6}, "mean_difference": 5.0, "mean_absolute_difference_as_percent_of_the_mean_size": 1.1, "mean_absolute_difference_in_changes_between_members_as_percent_of_their_mean_size": 28.6}, "RPBE against rev-vdW-DF2": {"on_each_member's_sign": {"agree": 3, "disagree": 0}, "on_each_pair's_order": {"agree": 0, "disagree": 0, "too_close_to_tell": 3}, "mean_difference": 41.7, "mean_absolute_difference_as_percent_of_the_mean_size": 9.1, "mean_absolute_difference_in_changes_between_members_as_percent_of_their_mean_size": null}}}, {"quantity": "the width of the film's window of self-limited growth up to 400 °C, in K (25 for each temperature in it)", "methods_and_checks": ["Our own mean-field simulations of thermal ALD on one face of the film, every 25 °C from 50 to 650 °C, with rate constants from plane-wave DFT: rev-vdW-DF2's structures and vibrations, and each functional's single points. Doses are 10 Pa of the precursor for 2 s and 100 Pa of each co-reactant for 10 s. optB88-vdW is close kin to rev-vdW-DF2, and RPBE has no dispersion, which can give a molecule a false barrier to landing. The model has only the film's own surface and buries free carbon only where a quantity says so, so it can miss the decomposition that ends a real window. It assumes that by-products never return, so that an uphill cycle can run, that a dose of Si or B limits itself, and that just one layer of a compound film can react in a cycle, and mixes freely. It also assumes that H and a co-reactant's own species don't crowd the precursor's, though in DFT's layers they do. Many windows rest on that, so a note gives rev-vdW-DF2's value with shared crowding where it differs. Each cycle has its own list of steps, whose choice can change a carbon-bearing precursor's growth hundreds of times, and decide whether there is any. A full layer can jam, since a step's products need their whole size in it, which can give a false lack of growth. Growth can be very sensitive to those sizes: making one residue 7% smaller cut one cycle's a hundredfold, and giving fragments that differ only in H their own sizes, in place of one, moved some onsets by over 200 K, in several functionals alike. Growth counts as the film's where it's near its composition, the precursor doesn't go on depositing with its residues, and no one foreign solid stays favoured, with over one atom a nm² of its foreign elements on the face, through all the doses (in unlimited growth, the precursor's) of the last cycle, or of most of the last ones where they swing. One usually is after some dose, so a real film may be impure. Growth doesn't count as self-limited where a longer dose of the precursor, or of a co-reactant with Al or Zn, was found to raise the deposit steeply, to several layers. All four functionals put every checked deposition from a halide, a carbonyl or RuO4 too far uphill, by about half of its enthalpy's mean size, so a lack of growth, or etching, may be false even where they agree. This model missed our pass mark against published processes (70% of each outcome right, and temperatures within 50 K, better than guessing their median and 75% in order). So did an earlier version, whose cases guided its changes. It ran at its own doses, on flat faces, and is fitted to no case, but wasn't built blind to any. Growth counted, self-limited or not, at any temperature that the paper tried, unless one foreign solid stayed favoured. The figures are rev-vdW-DF2's. Its new cases are too few for a pass. Of 6 processes that grew the metal, it grew it in 3, but all of those are just old cases with one more dose. In 6 that grew an oxide or a nitride, it grew no metal, but nothing else either. For 7 precursors, its temperatures of decomposition were a mean 219 K from the published ones (42% of the absolute temperature; +162 K with its sign), or 120 K (23%; +40 K) if their carbon can become graphite, against 85 K for guessing their median. Many of the published ones are only upper bounds, and one is disputed. On the old cases, which are no test of the changes, it grew the metal in 19 of the 24 that did (RPBE in 4, and rev-vdW-DF2 in 2 if every adsorbate crowds every other), and wrongly in 3 of the 11 that didn't. It was off by 78 K (16%; +58 K) in 18 lowest reported temperatures of growth, against 47 K for guessing, and by 267 K (50%; +255 K) in 8 of decomposition, or 126 K (24%; +37 K) with graphite, against 86 K. Temperatures outside 50 to 650 °C count as those ends, and without graphite 9 of the 15 precursors didn't decompose below 650 °C. Most of the processes that grew the metal burn the ligands of Ru, Rh or Ir, and none confirms the model's growth from a chloride, or of a silicide or an aluminide. The model also missed our pass mark on published processes for Co, Cu, Ni, Pt, W and four nitrides, with no silicide or aluminide among them. They were listed beforehand, but the model was then changed after runs on closely related cycles, and a few weren't calculated. In rev-vdW-DF2 it grew the metal in 13 of 15 that did (7 if every adsorbate crowds every other, and 4 in RPBE), though two of those were only a Cu precursor's own decomposition. The count stayed at 13 until more of nitrogen's steps were added, which made it 14, but that came after these results had been seen, so the gain is no test. It grew the metal in just 2 of 12 more that had been set aside as poorer tests. It grew a conducting nitride in 2 of 10 that did, and only from 450 °C. Of 28 that gave an oxide, another nitride or nothing, it wrongly grew the conductor in 11 (4 with that crowding), and nothing in 14. With O₂ or O₃ as the only co-reactant, all 12 processes of Co, Cu, Ni and W really gave oxides, but it gave the metal in 7. It was off by a mean 122 K (23% of the absolute temperature; +89 K with its sign) in 11 lowest reported temperatures of growth, most of all on the nitrides, against 79 K for guessing their median. In 11 temperatures of decomposition, many only bounds and none on Cu or Ni, it was off by 264 K (51%; +264 K), or 135 K (26%; +84 K) with graphite, against 66 K. Those figures count as 650 °C the 2 that didn't grow below that, and the 7 that didn't decompose (1 with graphite)."], "members": [{"member": "Ir(C2H4)2(acac)", "note": "The precursor's carbon has no sink in the model's main runs, so any that stays shuts the face, and limits the growth by assumption. A lack of deposition by the precursor alone, or a window's upper end, is therefore no sign that it's stable. In the other limit, if its carbon can also become graphite with no barrier, which may be too easy, the precursor alone first goes on depositing at 150 °C in rev-vdW-DF2. Only bare C atoms and chains become graphite, so any other fragments can jam the face, and delay that by over 100 K.", "rev-vdW-DF2": 0.0, "r²SCAN+rVV10": 0.0, "optB88-vdW": 0.0, "RPBE": 0.0}, {"member": "Ir(Me-amd)(CO)2", "note": "The precursor's carbon has no sink in the model's main runs, so any that stays shuts the face, and limits the growth by assumption. A lack of deposition by the precursor alone, or a window's upper end, is therefore no sign that it's stable. In the other limit, if its carbon can also become graphite with no barrier, which may be too easy, the precursor alone first goes on depositing at 175 °C in rev-vdW-DF2. Only bare C atoms and chains become graphite, so any other fragments can jam the face, and delay that by over 100 K. At 225 °C in r²SCAN+rVV10 the cycles don't settle, but swing, and their mean is given. Such swings need the model's uniform layer, and may not be real.", "rev-vdW-DF2": 0.0, "r²SCAN+rVV10": 0.0, "optB88-vdW": 0.0, "RPBE": 0.0}, {"member": "Ir(acac)(CO)2", "note": "The precursor's carbon has no sink in the model's main runs, so any that stays shuts the face, and limits the growth by assumption. A lack of deposition by the precursor alone, or a window's upper end, is therefore no sign that it's stable. In the other limit, if its carbon can also become graphite with no barrier, which may be too easy, the precursor alone first goes on depositing at 175 °C in rev-vdW-DF2. Only bare C atoms and chains become graphite, so any other fragments can jam the face, and delay that by over 100 K.", "rev-vdW-DF2": 0.0, "r²SCAN+rVV10": 0.0, "optB88-vdW": 0.0, "RPBE": 0.0}, {"member": "Ir(acac)3", "note": "The precursor's carbon has no sink in the model's main runs, so any that stays shuts the face, and limits the growth by assumption. A lack of deposition by the precursor alone, or a window's upper end, is therefore no sign that it's stable. In the other limit, if its carbon can also become graphite with no barrier, which may be too easy, the precursor alone first goes on depositing at 225 °C in rev-vdW-DF2. Only bare C atoms and chains become graphite, so any other fragments can jam the face, and delay that by over 100 K.", "rev-vdW-DF2": 0.0, "r²SCAN+rVV10": 0.0, "optB88-vdW": 0.0, "RPBE": 0.0}, {"member": "Ir(hfac)(CO)2", "note": "The precursor's carbon has no sink in the model's main runs, so any that stays shuts the face, and limits the growth by assumption. A lack of deposition by the precursor alone, or a window's upper end, is therefore no sign that it's stable. In the other limit, if its carbon can also become graphite with no barrier, which may be too easy, the precursor alone still stops up to 650 °C in rev-vdW-DF2. Other residues, or fragments that don't reach bare C, can still shut the face, so that is no sign of stability either.", "rev-vdW-DF2": 0.0, "r²SCAN+rVV10": 0.0, "optB88-vdW": 0.0, "RPBE": 0.0}, {"member": "IrCl(CO)3", "note": "With shared crowding, 25 K. The precursor's carbon has no sink in the model's main runs, so any that stays shuts the face, and limits the growth by assumption. A lack of deposition by the precursor alone, or a window's upper end, is therefore no sign that it's stable. In the other limit, if its carbon can also become graphite with no barrier, which may be too easy, the precursor alone first goes on depositing at 200 °C in rev-vdW-DF2. Only bare C atoms and chains become graphite, so any other fragments can jam the face, and delay that by over 100 K. AlCl or IrCl3 (which is assumed to be as volatile as IrI3) leaves as fast as its vapour pressure in the model allows at 200 to 250 and 525 to 625 °C in rev-vdW-DF2; 275 to 400 and 575 to 650 °C in r²SCAN+rVV10; 200 to 225 and 550 to 650 °C in optB88-vdW. That rate is an upper bound, and the pressure can be several powers of ten off, so any etching, onset or end of growth there is unsure. At 225 °C in rev-vdW-DF2; 275 to 325 °C in r²SCAN+rVV10; 175 °C in optB88-vdW the cycles don't settle, but swing, and their mean is given. Such swings need the model's uniform layer, and may not be real.", "rev-vdW-DF2": 0.0, "r²SCAN+rVV10": 0.0, "optB88-vdW": 0.0, "RPBE": 0.0}, {"member": "IrCl3", "note": "At 125 °C rev-vdW-DF2 favours solid C after IrCl3, by 0.93 eV an atom; and IrAl after AlH3(N(CH3)3), by 0.10 eV an atom. The model keeps such atoms on top, for another dose to remove, so a real film may be less pure, or that solid. No calculated solid limits how fast AlHCl2 can leave, so that volatility is assumed. AlCl leaves as fast as its vapour pressure in the model allows at 200 to 250 °C in rev-vdW-DF2; 275 to 400 °C in r²SCAN+rVV10; 175 to 225 °C in optB88-vdW. That rate is an upper bound, and the pressure can be several powers of ten off, so any etching, onset or end of growth there is unsure. In rev-vdW-DF2, if it is as volatile as IrI3, IrCl3's dose is over 10,000 times its vapour pressure at 50 to 600 °C, so it would probably just condense there. The model doesn't let it, so any growth there may be false. At 275 to 325 °C in r²SCAN+rVV10; 200 °C in optB88-vdW the cycles don't settle, but swing, and their mean is given. Such swings need the model's uniform layer, and may not be real.", "r²SCAN+rVV10": 0.0, "optB88-vdW": 0.0, "RPBE": 0.0}, {"member": "IrF6", "note": "AlF or AlF3 leaves as fast as its vapour pressure in the model allows at 275 and 350 to 475 °C in rev-vdW-DF2; 425 and 500 to 650 °C in r²SCAN+rVV10; 250, 350 and 400 to 550 °C in optB88-vdW; 150 to 250 °C in RPBE. That rate is an upper bound, and the pressure can be several powers of ten off, so any etching, onset or end of growth there is unsure. Up to 400 °C the film is etched as IrF4 in only some functionals (400 °C in RPBE), so that may be their error.", "rev-vdW-DF2": 0.0, "r²SCAN+rVV10": 0.0, "optB88-vdW": 0.0, "RPBE": 0.0}]}]}